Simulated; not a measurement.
{"formula": "Rh4CuGa3", "space_group": "R-3m", "property": "plasma frequency and Fermi velocity", "method": {"name": "r²SCAN", "program": "The DFT code and BoltzTraP2 26.3.1", "known_error": "In our tests on 28 metals, its plasma frequencies missed the measured ones by 13% in the median and were mostly too high, most of all in the magnets Fe and FeSn, at 1.7 and 2.6 times the measured."}, "notes": ["BoltzTraP2 interpolated the bands from 213 irreducible k-points. The sums over the Fermi surface are at 300 K, without spin–orbit coupling. The plasma frequency is Drude's, unscreened. All electrons are taken to have one mean free path λ, which isn't calculated. Correlations that make electrons heavier are left out."], "structure": {"cell": {"a": 4.215, "c": 20.705}, "sites": [["Rh", "6c", 0, 0, 0.1271], ["Rh", "6c", 0, 0, 0.3777], ["Cu", "3a", 0, 0, 0], ["Ga", "3b", 0, 0, 0.5], ["Ga", "6c", 0, 0, 0.2544]], "relaxed_in": "r²SCAN", "starting_structure": "a guess, made by putting other elements into another crystal's structure, and relaxing or resizing it with learned potentials"}, "values": {"plasma_frequency_eV": 5.04, "rms_fermi_velocity_1e5_m_per_s": 6.25, "resistivity_times_mean_free_path_1e-16_ohm_m2": 12.9, "lowest_plasma_frequency_eV": 4.5, "highest_plasma_frequency_eV": 5.29, "resistivity_times_mean_free_path_along_best_axis_1e-16_ohm_m2": 12.1, "resistivity_times_mean_free_path_along_worst_axis_1e-16_ohm_m2": 15.0}, "ground_state": {"method": "r²SCAN", "program": "dft", "energy_above_hull_meV_per_atom": 0, "magnetic_order": "none"}, "notes_on_the_results": {"notes": ["The plasma frequency is 5.29 eV in the ab plane and 4.50 along c, with a root mean square of 5.04. On their own k-mesh, these sums have 0.33 states per eV and atom at the Fermi level.", "The resistivity times λ is 12.1 × 10⁻¹⁶ Ω m² in the ab plane and 15.0 along c, with a harmonic mean of 12.9."]}, "run_times": {"this_property": ["r²SCAN single point with band energies (8 atoms, 500 k-points, bands at 98 k-points): 14 s on 4 vCPUs (AMD EPYC).", "r²SCAN single point with band energies, 2 runs (8 atoms, 500 k-points): 9 s (bands at 213 k-points) and 9 s (bands at 320 k-points) on 16 vCPUs.", "BoltzTraP2, band interpolation and Boltzmann transport, 2 runs (8 atoms, 5 bands): 9 s (98 irreducible k-points) and 11 s (213 irreducible k-points) on 4 vCPUs (AMD EPYC).", "Together these used 7.1 vCPU-minutes."]}}